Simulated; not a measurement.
{"formula": "La2Ru7B8", "space_group": "P4_2/m", "property": "orbital make-up of the electronic states", "method": {"name": "r²SCAN, with Löwdin's projections of the states", "program": "our DFT code", "known_error": "In our tests on 61 crystals, our DFT code and VASP agreed within 0.05 eV on a centre and 1 point on a share nine times in ten, but another choice of orbitals often changes a share by 10 to 60% of itself, and typically moves a centre by 0.1 eV, or by 0.3 for an early metal's d and 0.7 for a metal's p."}, "notes": ["Our DFT code projects the states on free atoms' orbitals, made orthogonal by Löwdin's method, and our own script averages over energy, so counts and shares are approximate.", "A shell's centre is the mean energy of the middle 80% of its filled states, over all its element's atoms, and its marks are the means around their 10% and 90% points. Its count includes its share of the bonds, so a formally empty shell has one too.", "Energies are from the Fermi level, and states are counted down to −12 eV, or −17 for La 5d and B 2p. A shell may have gaps between its marks, so its centre is a mean and needn't be a level. Weight in a distant band can pull a mark far out, and the centre too.", "Densities of states are of both spins, and are converged to about 5%, except beside narrow peaks and in dips. Those at the Fermi level are averaged over about 0.1 eV, so beside a steep edge they take in its tail.", "The rest of the states lies in shells that aren't named, such as most elements' outer s, or in no orbital, as between the atoms. Most metals' empty p shells aren't projected on, so their neighbours' counts and shares take in part of that weight.", "The d shell of La is wide enough to take in part of the neighbours' states, so its weight in the filled states and at the Fermi level can be too high.", "The f shell of La is empty in the free atom, so its count is mixed in from other states, and its weight in the filled states and at the Fermi level depends much on the projection."], "values": {"filled_shells": {"La 5d": {"electrons_per_atom": 1.9, "centre_eV": -3.04, "lower_mark_eV": -7.4, "upper_mark_eV": -0.9}, "La 4f": {"electrons_per_atom": 0.2, "centre_eV": -2.04, "lower_mark_eV": -5.2, "upper_mark_eV": -0.5}, "Ru 4d": {"electrons_per_atom": 7.1, "centre_eV": -3.31, "lower_mark_eV": -6.6, "upper_mark_eV": -1.1}, "B 2p": {"electrons_per_atom": 2.4, "centre_eV": -4.99, "lower_mark_eV": -9.2, "upper_mark_eV": -2.0}}, "states_at_the_fermi_level_per_eV_per_atom": 0.11, "mean_states_per_eV_per_atom_in_ranges_from_the_fermi_level": {"−1.5 to 0 eV": 0.46, "−0.3 to 0 eV": 0.11, "0 to 0.3 eV": 0.18, "0 to 1.5 eV": 0.44}, "shares_at_the_fermi_level_percent": {"Ru 4d": 59, "B 2p": 21, "La 5d": 10, "La 4f": 2, "the rest": 8}, "states_at_the_fermi_level_per_eV_per_atom_of_its_element": {"La 5d": 0.095, "La 4f": 0.022, "Ru 4d": 0.16, "B 2p": 0.05}}, "structure": {"cell": {"a": 6.457, "c": 10.087}, "sites": [["La", "4j", 0.1218, 0.2669, 0], ["Ru", "2e", 0, 0, 0.25], ["Ru", "4j", 0.3983, 0.7158, 0], ["Ru", "8k", 0.205, 0.5998, 0.2528], ["B", "4h", 0.5, 0.5, 0.1581], ["B", "4i", 0, 0.5, 0.4108], ["B", "8k", 0.1039, 0.2765, 0.3285]], "relaxed_in": "r²SCAN", "starting_structure": "a guess, made by putting other elements into another crystal's structure, and relaxing or resizing it with learned potentials"}, "ground_state": {"method": "r²SCAN", "program": "our DFT code", "energy_above_hull_meV_per_atom": 0, "magnetic_order": "none"}, "notes_on_the_results": {"notes": ["Within 1.5 eV of the Fermi level the density of states, per eV and atom and averaged over about 0.1 eV, is highest (0.88) at −1.30 eV. Within 1.5 eV of the Fermi level it is lowest (0.11) at −0.05 eV."]}, "run_times": {"this_property": ["Our DFT code, r²SCAN single point with density of states (34 atoms, 144 k-points, 700-point k-mesh for the density of states): 67 s on 16 vCPUs (AMD EPYC)."]}}